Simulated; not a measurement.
{"property": "nucleation of a metal on a surface: a small cluster, flat against heaped", "metal": "Bi", "atoms": 5, "substrate": "graphene", "series": ["Bi clusters on graphene, by the number of atoms", "Clusters of 5 atoms on graphene, by the metal", "Clusters of 5 Bi atoms, by the substrate"], "slab": "It's one free-standing layer. Its cell has 50 atoms.", "method": "Plane-wave PAW DFT, with a dipole correction, a 4×4 k-mesh and 0.05 eV of Gaussian smearing, from which the energies are extrapolated to none. r²SCAN+rVV10 (cutoff 450 eV) chose the structures. PBEsol (420 eV) and rev-vdW-DF2 (420 eV) relaxed those again wherever they give a value, with no wider search. Each of these has its own lattice constant. In the DFT code each final energy had a search for lower electronic states with collinear spins, which doesn't try every magnetic order. There is no spin–orbit, zero-point or thermal term, and no vibrations were calculated. The free atom is in each method's lowest state, which needn't be the real atom's.", "search": "The learned potentials PET-MAD-S v1.6.0 and PET-OMat-S v1.0.0 (with D3) and a third one relaxed 502 random, grown and altered starts, and any that split or came within 4.3 Å of its periodic image was dropped. r²SCAN+rVV10 at 450 eV on a 2×2 k-mesh shifted off Γ began to relax 15 of their low structures, and went on with 5, of which 3 had the full settings. A potential also chose some of the relaxations' steps, but every structure here ends on DFT's own forces (at most 0.06 eV/Å, or 0.08 in the other relaxed methods).", "definitions": "A cluster is heaped if an atom sits on top of others, or stands over 1.2 Å above one and clearly further from the slab, so an upright one counts. Any other is called flat, and can be tilted, puckered or even three-dimensional. Either may be a saddle. One under which a bond of the slab has parted counts apart, as reacted. Reactions, alloying and defects weren't searched for. But for their difference, the energies are of the lower of flat and heaped, and a positive binding is a gain.", "known_errors": "This method missed our own marks against measurements. In r²SCAN+rVV10, dimers' binding on metals had a median error of 47% (0.09 eV; always guessing the measured median gives 34%), too strong in 6 of 14, with the right sign in 10 of 11 changes over 0.1 eV. Lone atoms' binding, nearly all on metals, had a median error of 26% (0.53 eV; always guessing the measured median gives 15%), too strong in 21 of 26, with the right sign in 48 of 62 changes over 0.1 eV. Whether the flat cluster of six is the lower gave the observed wetting in 50 of 59 pairs, and wrongly said 'wets' in 9 and 'does not wet' in 0, while guessing that metals alone are wetted gets 50. No nitride, silica or passivated face was among these. A search of twice the effort from another seed, on 25 random pairs of this sort, ended over 0.1 eV lower for 8 of 129 structures and as much higher for 1 (by at most 1.2 eV, or 11% of that one's binding against free atoms). It found 6 forms that the first hadn't, and missed 3. With a denser mesh (and a metal one layer thicker) or a wider sheet, the binding per atom of 12 clusters of four against free atoms moved by at most 0.09 eV (2%). Heaped less flat moved by at most 0.11 eV (10% of its mean size), but for one case whose new search missed the lowest heap, by 2.0 eV.", "doubts": ["Some of these results are doubtful; see the notes after them."], "energies_eV": {"heaped less flat, for the whole cluster (positive if flat is lower)": {"r²SCAN+rVV10": -0.92, "PBEsol": -1.11, "rev-vdW-DF2": -0.82}, "binding per atom, against lone adatoms": {"r²SCAN+rVV10": 1.78, "PBEsol": 2.24, "rev-vdW-DF2": 2.03}, "binding of the last atom, against a lone adatom": {"r²SCAN+rVV10": 1.25, "PBEsol": 1.63, "rev-vdW-DF2": 1.46}, "binding per atom, against free atoms": {"r²SCAN+rVV10": 1.96, "PBEsol": 2.28, "rev-vdW-DF2": 2.22}, "binding against two clusters, of 3 and 2 atoms": {"r²SCAN+rVV10": 2.3, "PBEsol": 2.55, "rev-vdW-DF2": 2.12}}, "agreement_on_the_sign": {"heaped less flat, for the whole cluster (positive if flat is lower)": "all 3 methods agree", "binding per atom, against lone adatoms": "all 3 methods agree"}, "structures_in_r²SCAN+rVV10": {"surface_cell_ang": [[12.27, 0.0], [6.14, 10.63]], "flat": {"shape": "planar", "raised_atoms": 0, "distances_between_neighbours_ang": [2.82, 2.83, 2.89, 2.89, 2.97], "each_atom's_nearest_in_the_slab_ang": ["C 3.75", "C 3.67", "C 3.85", "C 3.70", "C 3.78"], "heights_over_the_clean_slab's_highest_atom_but_H_ang": [3.71, 3.62, 3.75, 3.67, 3.69], "largest_move_of_a_slab_atom_but_H_ang": 0.04, "bader_charge_e": 0.09, "atoms'_Hirshfeld_moments_muB": [-0.3, 0.5, -0.3, 0.5, 0.6], "moment_of_the_cell_muB": 1.0, "work_function_eV": 4.73, "binding_within_the_cluster_lifted_off_and_frozen_eV": 8.04, "binding_of_that_frozen_cluster_to_the_slab_eV": 0.85, "distance_to_its_periodic_image_ang": 7.6, "atoms_from_its_middle_ang": ["Bi -2.29 -0.93 0.02", "Bi 0.10 -2.45 -0.07", "Bi 1.35 2.07 0.06", "Bi 2.39 -0.55 -0.02", "Bi -1.54 1.86 0.00"], "nearest_slab_atoms_ang": ["C 0.15 -2.10 -3.72", "C 2.61 -0.68 -3.71", "C -2.30 -0.69 -3.72", "C -1.07 1.44 -3.73", "C -2.30 2.15 -3.71", "C -1.08 -2.81 -3.72", "C 1.38 1.44 -3.74", "C 1.38 -2.81 -3.70", "C 1.38 0.02 -3.74", "C -2.30 -2.10 -3.71", "C 2.61 2.15 -3.71", "C 0.15 2.15 -3.73", "C 3.84 0.02 -3.69", "C 2.61 -2.10 -3.70", "C -3.53 0.02 -3.70", "C -1.07 0.02 -3.74", "C 0.15 -0.68 -3.74", "C -2.30 3.57 -3.69"]}, "heaped": {"shape": "three-dimensional", "raised_atoms": 1, "distances_between_neighbours_ang": [2.96, 2.99, 2.99, 3.02, 3.02, 3.03, 3.03], "each_atom's_nearest_in_the_slab_ang": ["C 4.46", "C 3.65", "C 3.51", "C 3.95", "C 6.27"], "heights_over_the_clean_slab's_highest_atom_but_H_ang": [4.44, 3.61, 3.45, 3.92, 6.19], "largest_move_of_a_slab_atom_but_H_ang": 0.04, "bader_charge_e": 0.07, "atoms'_Hirshfeld_moments_muB": [0.1, -0.8, -0.1, 0.1, -0.2], "moment_of_the_cell_muB": -1.0, "work_function_eV": 4.13, "binding_within_the_cluster_lifted_off_and_frozen_eV": 9.17, "binding_of_that_frozen_cluster_to_the_slab_eV": 0.63, "distance_to_its_periodic_image_ang": 8.2, "atoms_from_its_middle_ang": ["Bi -1.52 1.26 0.12", "Bi -1.80 -1.60 -0.71", "Bi 1.32 1.44 -0.87", "Bi 1.18 -1.54 -0.40", "Bi 0.81 0.44 1.86"], "nearest_slab_atoms_ang": ["C 0.99 1.19 -4.36", "C -1.47 -1.64 -4.35", "C 0.99 2.61 -4.34", "C 2.21 0.48 -4.35", "C -2.70 -0.93 -4.34", "C -1.47 -3.06 -4.33", "C -0.24 0.48 -4.36", "C 0.99 -1.64 -4.34"]}}, "lone_adatom": {"binding_against_the_free_atom_eV": {"r²SCAN+rVV10": 0.18, "PBEsol": 0.04, "rev-vdW-DF2": 0.19}, "in_r²SCAN+rVV10": {"each_atom's_nearest_in_the_slab_ang": ["C 3.87"], "heights_over_the_clean_slab's_highest_atom_but_H_ang": [3.64], "largest_move_of_a_slab_atom_but_H_ang": 0.02, "bader_charge_e": 0.03, "atoms'_Hirshfeld_moments_muB": [2.9], "moment_of_the_cell_muB": 3.0, "work_function_eV": 4.34}}, "free_atom's_unpaired_electrons": {"r²SCAN+rVV10": 3.0, "PBEsol": 3.0, "rev-vdW-DF2": 3.0}, "clean_slab_in_r²SCAN+rVV10": {"work_function_eV": 4.27}, "other_runs": "Those of the lone adatom, the clean slab and the other references are in this pair's record of two atoms, and each smaller cluster's in its own.", "notes_on_the_results": {"doubts": ["The program questioned the state or energy of the flat cluster in r²SCAN+rVV10 (unconfirmed_state)."]}, "run_times": ["relaxations with a learned potential, and not DFT, 5 runs (55 atoms): 1 to 22 s each on one shared H100.", "search for a cluster's structures on the learned potential PET-MAD-S v1.6.0 (55 atoms): 402 s on 8 vCPUs (AMD EPYC).", "search for a cluster's structures on the learned potential PET-OMat-S v1.0.0 (55 atoms): 393 s on 8 vCPUs (AMD EPYC).", "r²SCAN+rVV10 points of a first look at a cluster, in the DFT code, 6 runs (55 atoms): 60 to 154 s each on 8 vCPUs (AMD EPYC, AMD EPYC 9755, Intel Xeon).", "r²SCAN+rVV10 points of a first look at a cluster (first steps chosen on PET-MAD-S v1.6.0, corrected to them), in the DFT code, 6 runs (55 atoms): 79 to 203 s each on 8 vCPUs (AMD EPYC, AMD EPYC 9755, Intel Xeon).", "r²SCAN+rVV10 points of a first look at a cluster (first steps chosen on PET-OMat-S v1.0.0, corrected to them), in the DFT code, 3 runs (55 atoms): 104 to 127 s each on 8 vCPUs (AMD EPYC, AMD EPYC 9755, Intel Xeon).", "r²SCAN+rVV10 points that relax a cluster, in the DFT code, 2 runs (55 atoms): 120 to 215 s each on 8 vCPUs (AMD EPYC 9755, Intel Xeon).", "r²SCAN+rVV10 points that relax a cluster (first steps chosen on PET-OMat-S v1.0.0, corrected to them), in the DFT code (55 atoms): 137 s on 8 vCPUs (AMD EPYC 9755).", "r²SCAN+rVV10 points that relax a cluster (first steps chosen on PET-MAD-S v1.6.0, corrected to them), in the DFT code, 2 runs (55 atoms): 73 to 74 s each on 8 vCPUs (AMD EPYC, Intel Xeon).", "r²SCAN+rVV10 points that relax a cluster, with the search for lower states, in the DFT code (55 atoms): 302 s on 16 vCPUs (AMD EPYC).", "r²SCAN+rVV10 points that relax a cluster, with the search for lower states (first steps chosen on PET-OMat-S v1.0.0, corrected to them), in the DFT code (55 atoms): 327 s on 16 vCPUs (Intel Xeon 6975P-C).", "r²SCAN+rVV10 points that relax a cluster, with the search for lower states (first steps chosen on PET-MAD-S v1.6.0, corrected to them), in the DFT code (55 atoms): 388 s on 16 vCPUs (Intel Xeon 6975P-C).", "PBEsol points that relax a cluster, with the search for lower states, in the DFT code (55 atoms): 153 s on 16 vCPUs (Intel Xeon).", "rev-vdW-DF2 points that relax a cluster, with the search for lower states, in the DFT code (55 atoms): 183 s on 16 vCPUs (Intel Xeon).", "r²SCAN+rVV10 single points of a cluster lifted off its slab, with the search for lower states, in the DFT code, 2 runs (5 atoms): 90 to 336 s each on 8 vCPUs (AMD EPYC 9755).", "PBEsol points that relax a cluster, with the search for lower states (first steps chosen on PET-MAD-S v1.6.0, corrected to them), in the DFT code (55 atoms): 125 s on 16 vCPUs (Intel Xeon).", "rev-vdW-DF2 points that relax a cluster, with the search for lower states (first steps chosen on PET-MAD-S v1.6.0, corrected to them), in the DFT code (55 atoms): 130 s on 16 vCPUs (Intel Xeon)."]}